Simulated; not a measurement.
{"formula": "Ti3Mn8In", "space_group": "Cm", "property": "orbital make-up of the electronic states", "method": {"name": "r²SCAN, with Löwdin's projections of the states", "program": "our DFT code", "known_error": "In our tests on 61 crystals, our DFT code and VASP agreed within 0.05 eV on a centre and 1 point on a share nine times in ten, but another choice of orbitals often changes a share by 10 to 60% of itself, and typically moves a centre by 0.1 eV, or by 0.3 for an early metal's d and 0.7 for a metal's p."}, "notes": ["Our DFT code projects the states on free atoms' orbitals, made orthogonal by Löwdin's method, and our own script averages over energy, so counts and shares are approximate.", "A shell's centre is the mean energy of the middle 80% of its filled states, over all its element's atoms, and its marks are the means around their 10% and 90% points. Its count includes its share of the bonds, so a formally empty shell has one too.", "Energies are from the Fermi level, and states are counted down to −12 eV, or −17 for Ti 3d, In 5s and In 5p. A shell may have gaps between its marks, so its centre is a mean and needn't be a level. Weight in a distant band can pull a mark far out, and the centre too.", "Densities of states are of both spins, and are converged to about 5%, except beside narrow peaks and in dips. Those at the Fermi level are averaged over about 0.1 eV, so beside a steep edge they take in its tail.", "The rest of the states lies in shells that aren't named, such as most elements' outer s, or in no orbital, as between the atoms. Most metals' empty p shells aren't projected on, so their neighbours' counts and shares take in part of that weight.", "These states are calculated without spin–orbit coupling, which would split In 5p.", "The remaining notes are on the crystal's structure and ground state.", "r²SCAN can give a metal moments that are too large, or that the real one lacks, and can choose the wrong order.", "r²SCAN's large moments on Mn made several metals' volumes over 5% too large in our tests."], "values": {"filled_shells": {"Ti 3d": {"electrons_per_atom": 2.9, "centre_eV": -1.44, "lower_mark_eV": -3.8, "upper_mark_eV": -0.3}, "Mn 3d": {"electrons_per_atom": 5.7, "centre_eV": -2.85, "lower_mark_eV": -4.1, "upper_mark_eV": -0.9}, "In 5s": {"electrons_per_atom": 1.3, "centre_eV": -6.5, "lower_mark_eV": -8.2, "upper_mark_eV": -2.2}, "In 5p": {"electrons_per_atom": 2.9, "centre_eV": -3.17, "lower_mark_eV": -5.6, "upper_mark_eV": -0.8}}, "states_at_the_fermi_level_per_eV_per_atom": 0.6, "mean_states_per_eV_per_atom_in_ranges_from_the_fermi_level": {"−1.5 to 0 eV": 0.93, "−0.3 to 0 eV": 0.72, "0 to 0.3 eV": 0.59, "0 to 1.5 eV": 1.11}, "shares_at_the_fermi_level_percent": {"Mn 3d": 49, "Ti 3d": 31, "In 5p": 3, "the rest": 17}, "states_at_the_fermi_level_per_eV_per_atom_of_its_element": {"Ti 3d": 0.76, "Mn 3d": 0.44, "In 5s": 0.019, "In 5p": 0.19}}, "structure": {"cell": {"a": 8.652, "b": 5.134, "c": 8.02, "beta": 90.49}, "sites": [["Ti", "2a", 0, 0, 0], ["Ti", "2a", 0.0032, 0, 0.6542], ["Ti", "2a", 0.3122, 0, 0.1437], ["Mn", "2a", 0.4848, 0, 0.8311], ["Mn", "2a", 0.655, 0, 0.0742], ["Mn", "2a", 0.6629, 0, 0.578], ["Mn", "2a", 0.8368, 0, 0.3166], ["Mn", "4b", 0.0755, 0.2449, 0.32], ["Mn", "4b", 0.2454, 0.2469, 0.8355], ["In", "2a", 0.3264, 0, 0.5141]], "relaxed_in": "r²SCAN", "starting_structure": "a guess, made by putting other elements into a structure that a learned potential had relaxed, and scaling its cell"}, "ground_state": {"method": "r²SCAN", "program": "our DFT code", "energy_above_hull_meV_per_atom": 6, "magnetic_order": "antiferromagnetic"}, "notes_on_the_results": {"notes": ["Within 1.5 eV of the Fermi level the density of states, per eV and atom and averaged over about 0.1 eV, is highest (1.50) at the upper end of that range. Within 1.5 eV of the Fermi level it is lowest (0.58) at +0.10 eV.", "The remaining notes are on the crystal's structure and ground state.", "The crystal's relaxation began in space group P3m1 with 12 atoms in the primitive cell, and didn't keep that symmetry."]}, "run_times": {"this_property": ["Our DFT code, r²SCAN single point with density of states (24 atoms, 140 k-points, 832-point k-mesh for the density of states, spin-polarised): 8.0 min on 16 vCPUs (AMD EPYC)."]}}